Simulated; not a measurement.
{"reaction": "MoOCl4 + Si(OH)(OSiH3)3 → MoO(OH)Cl3 + SiCl(OSiH3)3", "site": "Si(OH)(OSiH3)3 stands for a lone silanol. The surface is silica.", "what": "Exchange. It breaks Mo–Cl and Si–O, and makes Mo–O and Si–Cl.", "about": "In area-selective deposition, unwanted growth often starts at a few sites or flaws of the surface that should stay bare. This is one first reaction at such a site, of a precursor, a fragment of one, an inhibitor, a co-reactant or a by-product. The second reactant is a small molecule that stands for one site of a surface, and its other groups only cap the bonds that would go on into the solid. It's free in the gas, so it lacks the solid's stiffness, crowding and neighbouring sites, and a cap that bends round and binds can set a value or a trend. Each molecule is taken as a monomer, though some dimerise, as many of Al's do. The entropies and rates are those of two free molecules, so they don't give a chance of sticking to a surface. The reaction was listed by rule, so the same pair may react faster in another way, and its molecules may never have been made. A complex may be held by a cap, and needn't be the lowest. Formulas show which atoms were joined at the start, and no multiple bonds.", "method": {"program": "PySCF 2.15.1, in Gaussian basis sets with density fitting. Elements beyond Kr have scalar-relativistic core potentials, and lighter ones no relativity.", "search": "The learned potential OrbMol-v2 searched each molecule's shapes, conformers and spins. It sought the path from random guesses with the bonds half made, and by drawing the free molecules together, and followed each saddle down on both sides. Isomers of one complex are taken to interconvert freely.", "structures": "The lowest few forms of each molecule and the lowest path's saddles were relaxed in ωB97X-D3(BJ), in def2-TZVP with def2-SVP on C and H. So were that path's intermediates, and the reactants' complex and the deepest one where the potential binds them by over 34 kJ/mol, in one whole spin. That functional also gave the harmonic vibrations (by finite differences), the dipoles, the Mayer bond orders and the Hirshfeld charges, whose free atoms are spherical, spin-restricted Hartree–Fock ones.", "energies": "Single points on those structures in def2-TZVPD, with no counterpoise correction. ωB97M-V is the main method, and each molecule has the spin that is lowest in it. Open shells are unrestricted, and so is a singlet saddle, pair's complex or molecule with a partly filled d shell, where ωB97X-D3(BJ) finds that lower. Those states were tested for stability only in that functional, from which the others start. The d⁰ molecules of Cr, Ru and Os were tested too, unless a doubt says otherwise, but are taken as open shells only where all four functionals prefer that by 8 kJ/mol or more, since exact exchange favours it. Other singlet molecules are restricted and untested. r²SCAN has no exact exchange, and usually puts barriers too low. Spin–orbit coupling is left out, but for the levels of free O, OH and halogen atoms, which are from separate first-order PBE0 runs in our DFT code.", "CCSD(T)": "On restricted Hartree–Fock orbitals with a frozen core, in def2-TZVPP, plus MP2's change on going to def2-QZVPP. It isn't extrapolated to a complete basis. Transition metals' outer s and p shells, and the d shells of Ga to Br and In to I, are correlated in these valence bases with no counterpoise correction, which overbinds their saddles and complexes (by up to 26 kJ/mol, or 39%, in a few tests in MP2).", "thermal_terms": "Ideal gases at 1 bar, of rigid rotors with unscaled harmonic vibrations, each in one conformer. The entropy of modes under about 100 cm⁻¹ is damped by Grimme's formula. All the methods share these terms.", "rates": "Transition-state theory from the free reactants over each saddle, with Eckart's tunnelling. That is in series with their meeting, as hard spheres 5 Å across, and with the products' parting, by detailed balance with such a meeting (or for a single product, with its falling apart at kT/h). They're forward rates, in the limit of high pressure, with any complex in a steady state. An error of 10 kJ/mol changes one eightfold at 300 °C. The shared entropies' error can be tenfold too, and isn't in the spread."}, "known_errors": ["Against measurements on small molecules, ωB97M-V missed three of our five marks. Its reaction enthalpies are off by 7 kJ/mol on average (8%) in 27 cases with no transition metal, which passed, and by 20 (24%) in 14 with one, which missed. Its 16 rates of abstraction are off threefold on average, which passed. Its 12 other rates are off twentyfold, and their changes between like cases by 106%, which missed. The worst are its only two of transition metals: Ti(NMe2)4 with NH3 is ten million times too slow, for no known reason, and Fe(CO)4 with H2, which changes spin, 20,000 times too fast. Its 20 activation energies are off by 7 kJ/mol (42%), which missed. In that order CCSD(T), which lacks that Ti case, is off by 6%, 16%, elevenfold, eightfold and 21%. Four more cases have no calculated rate. Nearly all the rates are of silanes and germanes, and none is of Mo, W, Ru, Rh or Ir, nor of an exchange between centres, a silylation, an addition to an oxo or a transfer of O.", "In 47 random cases with a rate, most of them small, a separate search from other random starts gave one over ten times higher in 1 (2%), by 300,000 times, and over ten times lower in 2.", "DFT refines only the potential's lowest saddle for a stage, unless that fails. ", "No site's model was checked against a measurement on a surface. So a small difference between two sites may be chance."], "molecules": {"MoOCl4": {"spin": "singlet", "reacting_bonds": ["Mo–Cl 2.27 Å, order 1.09"], "charges_e": ["Mo +0.82"], "dipole_D": 0.01, "symmetry_number": 4}, "Si(OH)(OSiH3)3": {"spin": "singlet", "reacting_bonds": ["Si–O 1.63 Å, order 1.34"], "charges_e": ["Si +0.61"], "dipole_D": 0.85, "symmetry_number": 1}, "MoO(OH)Cl3": {"spin": "singlet", "reacting_bonds": ["Mo–O 1.85 Å, order 1.13"], "charges_e": ["Mo +0.88"], "dipole_D": 2.53, "symmetry_number": 1}, "SiCl(OSiH3)3": {"spin": "singlet", "reacting_bonds": ["Si–Cl 2.06 Å, order 1.12"], "charges_e": ["Si +0.57"], "dipole_D": 0.12, "symmetry_number": 3}}, "reaction_enthalpy_at_298_K_kJ_mol": {"ωB97M-V": 10.9, "PW6B95-D3(BJ)": 20.3, "PBE0-D3(BJ)": 16.3, "r²SCAN-D4": 16.7, "CCSD(T)": 20.2, "range": "9.4 kJ/mol, 56% of their mean size", "signs": "agree"}, "of_which_zero_point_kJ_mol": -1.5, "reaction_entropy_at_298_K_J_mol_K": 8.8, "ωB97M-V_reaction_free_energy_at_1_bar_kJ_mol": {"100 °C": 8.1, "200 °C": 7.8, "300 °C": 7.7, "400 °C": 7.6}, "paths": [{"whole_spin": "singlet", "tries": 224, "path": "The lowest found. A lower one may exist.", "stages": [{"saddle_between": "the reactants' complex and the products' complex, by descents on the potential, whose saddle is like this one", "imaginary_mode_cm-1": "71i", "enthalpy_over_the_free_reactants_at_298_K_kJ_mol": {"ωB97M-V": 47.8, "PW6B95-D3(BJ)": 44.9, "PBE0-D3(BJ)": 50.5, "r²SCAN-D4": 53.4, "range": "8.5 kJ/mol, 17% of their mean size", "signs": "agree"}, "of_which_zero_point_kJ_mol": 6.3, "entropy_at_298_K_J_mol_K": -231.1, "parting": ["Mo–Cl 2.63 Å, order 0.53", "Si–O 1.85 Å, order 0.71"], "forming": ["Mo–O 2.04 Å, order 0.53", "Si–Cl 2.30 Å, order 0.65"], "charge_on_the_first_reactants_atoms_e": 0.12, "structure_Å": "Mo 0.00 0.00 0.00; Cl 0.70 1.38 1.69; Cl 1.82 -1.59 1.04; Cl -0.35 -1.80 -1.33; Cl 1.49 0.90 -1.40; O -1.40 0.79 -0.31; O -0.75 -1.14 1.51; H -1.45 -0.82 2.09; Si 0.19 -2.48 2.38; O 1.39 -3.16 3.28; Si 2.94 -3.69 3.24; H 3.23 -4.38 1.96; H 3.11 -4.65 4.36; H 3.89 -2.56 3.41; O -0.42 -3.68 1.46; Si 0.16 -5.05 0.77; H 1.24 -4.73 -0.19; H -0.97 -5.70 0.07; H 0.69 -5.97 1.82; O -0.77 -2.08 3.66; Si -0.61 -2.58 5.23; H -0.56 -4.06 5.32; H 0.60 -2.00 5.86; H -1.82 -2.09 5.95"}], "lowest_complexes_found": [{"what": "the reactants' complex", "enthalpy_over_the_free_reactants_at_298_K_kJ_mol": {"ωB97M-V": -71.1, "PW6B95-D3(BJ)": -74.5, "PBE0-D3(BJ)": -66.5, "r²SCAN-D4": -62.7, "range": "11.8 kJ/mol, 17% of their mean size", "signs": "agree"}, "entropy_at_298_K_J_mol_K": -200.7, "parting": ["Mo–Cl 2.29 Å, order 1.04", "Si–O 1.67 Å, order 1.05"], "forming": ["Mo–O 2.40 Å, order 0.21", "Si–Cl 3.40 Å, order 0.03"], "charge_on_the_first_reactants_atoms_e": 0.0}]}], "rates": {"°C": [100, 200, 300, 400], "log10_rate_constant_cm3_per_molecule_and_s": {"ωB97M-V": [-25.1, -23.5, -22.4, -21.6], "PW6B95-D3(BJ)": [-24.7, -23.2, -22.1, -21.3], "PBE0-D3(BJ)": [-25.5, -23.8, -22.6, -21.8], "r²SCAN-D4": [-25.9, -24.1, -22.9, -22.0], "range": [1.2, 0.9, 0.8, 0.7]}, "ωB97M-V_log10_chance_per_collision": [-15.5, -13.9, -12.8, -12.0], "ωB97M-V_limited_at_300_°C_by": "a saddle", "ωB97M-V_tunnelling_factor_at_the_highest_saddle": [1.0, 1.0, 1.0, 1.0]}, "run_times": ["search over shapes, conformers and spins, with the learned potential OrbMol-v2, 4 runs (6 to 18 atoms): 31 to 70 s each on 4 vCPUs (AMD EPYC, Intel Xeon).", "ωB97X-D3(BJ) relaxations and vibrations, and single points in four functionals, in PySCF, 2 runs (6 to 7 atoms): 326 to 446 s each on 8 vCPUs (AMD EPYC).", "ωB97X-D3(BJ) relaxations and vibrations, and single points in four functionals, in PySCF, 2 runs (17 to 18 atoms): 841 to 846 s each on 16 vCPUs (AMD EPYC).", "search for a reaction's path, with the learned potential OrbMol-v2, 2 runs (24 atoms): 1,077 to 1,355 s each on 16 vCPUs (AMD EPYC).", "ωB97X-D3(BJ) saddle search and vibrations, and single points in four functionals, in PySCF (24 atoms): 3,866 s on 32 vCPUs (AMD EPYC).", "ωB97X-D3(BJ) relaxation of a complex, its vibrations, and single points in four functionals, in PySCF (24 atoms): 9,324 s on 32 vCPUs (AMD EPYC).", "CCSD(T) in a triple-zeta basis, and MP2 in that and a quadruple-zeta one, in PySCF (6 atoms): 504 s on 8 vCPUs (AMD EPYC).", "CCSD(T) in a triple-zeta basis, and MP2 in that and a quadruple-zeta one, in PySCF, 2 runs (17 to 18 atoms): 2,468 to 2,773 s each on 32 vCPUs (AMD EPYC, Intel Xeon).", "CCSD(T) in a triple-zeta basis, and MP2 in that and a quadruple-zeta one, in PySCF (7 atoms): 673 s on 16 vCPUs (AMD EPYC)."]}